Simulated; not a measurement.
{"property": "segregation of a dopant, solute or vacancy to a planar fault", "host": "Ag", "host_structure": "fcc", "fault": "intrinsic stacking fault on (1 1 1)", "guest": "interstitial F", "series": ["Interstitials at the intrinsic stacking fault on (1 1 1) in fcc Ag"], "definition": "A segregation energy is that of the cell with the guest at a site, less that with it at the reference, 11.9 Å from the fault's middle. A negative one means that the fault binds the guest.", "method": "r²SCAN in VASP 6.6.1, with plane waves and PAW, in a fixed periodic cell of 132 sites, in which the faults lie 26 Å apart and the guest 10.1 Å from its images. The learned potential PET-MAD, which knows no charge, relaxed 11 starts, in the empty spheres near the fault and far from it. r²SCAN relaxed every atom from 6 starts, among them the potential's lowest forms, with no shake to break a start's symmetry. It took the PAW files Ag and F, and our own optimiser moved the atoms. Any Bader charges are critic2's, on VASP's grid, and any moments are within the PAW spheres. The plane waves had a cutoff of 500 eV, with Gaussian smearing of 0.2 eV, and energies are taken to zero width. It was relaxed on 4×4×1 k-points, and its energy is on 6×6×2. Each final structure was run with and without spin, on the coarser mesh, and the lower state kept. PBEsol and RPBE repeated the main sites as single points on r²SCAN's structures, at 500 and 500 eV. The structures were scaled by 0.987 for PBEsol and 1.026 for RPBE, which brings the pure host to that functional's own volume. There is no spin–orbit coupling, and no vibration or temperature. Neighbours are listed out to 3.54 Å, or to 1.22 times the nearest one's distance if that is more. The clean fault's and the perfect crystal's values are from smaller cells, with their own meshes and cutoffs.", "known_errors": "These segregation energies haven't been checked against measurements. Wider or longer cells, or denser k-meshes, moved the energies of ten substitutional solutes in nonmagnetic elemental metals by 0.005 eV (5%) on average, and at most by 0.02. Larger cells weren't tried in compounds. A search with three times the starts and no symmetry changed one of 13 cases drawn at random, none of them an interstitial, by over 0.01 eV. That was Ni in TiN, by 0.06, which can leave its site in several directions. A metal's expansion is an estimate, corrected by the finer mesh's stress and a guessed stiffness, and can differ by 0.05 Å from its relaxed structure's. Any checks and tests that are quoted were made in another program, our DFT code, on like cells. On six nonmagnetic solutes in metals, the two programs' segregation energies differed on average by 0.005 eV (6%) in r²SCAN, and 0.006 (9%) in PBEsol and RPBE.", "segregation_energy_on_the_lowest_site_found_in_the_fault's_own_layers_eV": {"r2SCAN": -0.138, "PBEsol": -0.16, "RPBE": -0.112}, "agreement": "The methods agree on the sign. They span 0.048, or 35% of their mean size.", "sites": [{"height_ang": 0.0, "segregation_energy_eV": {"r2SCAN": -0.138, "PBEsol": -0.16, "RPBE": -0.112}, "r2SCAN": {"neighbours_ang": "6 Ag at 2.329, 6 Ag at 3.531", "bader_charge_e": -0.8, "segregation_on_the_coarser_mesh_eV": -0.125}}, {"height_ang": 2.28, "segregation_energy_eV": {"r2SCAN": -0.076}, "r2SCAN": {"neighbours_ang": "3 Ag at 2.299, 3 Ag at 2.350, 3 Ag at 3.497", "bader_charge_e": -0.8, "segregation_on_the_coarser_mesh_eV": -0.07}}, {"height_ang": 2.91, "segregation_energy_eV": {"r2SCAN": 0.18}, "r2SCAN": {"neighbours_ang": "1 Ag at 2.179, 3 Ag at 2.199, 3 Ag at 3.373, 6 Ag at 3.380, 3 Ag at 3.511", "bader_charge_e": -0.7, "segregation_on_the_coarser_mesh_eV": 0.175}}, {"height_ang": 4.74, "segregation_energy_eV": {"r2SCAN": -0.005}, "r2SCAN": {"neighbours_ang": "3 Ag at 2.317, 3 Ag at 2.325, 3 Ag at 3.536", "bader_charge_e": -0.8, "segregation_on_the_coarser_mesh_eV": -0.002}}, {"height_ang": -11.87, "role": "the reference", "stands_at_eV": 0.0, "r2SCAN": {"neighbours_ang": "6 Ag at 2.321", "bader_charge_e": -0.8}}, {"height_ang": -12.37, "segregation_energy_eV": {"r2SCAN": 0.196}, "r2SCAN": {"neighbours_ang": "1 Ag at 2.176, 3 Ag at 2.198, 6 Ag at 3.369, 3 Ag at 3.385, 3 Ag at 3.523", "bader_charge_e": -0.7, "segregation_on_the_coarser_mesh_eV": 0.183}}], "relaxation_volume_at_the_reference_from_the_cell's_pressure_r2SCAN_ang3": 18.0, "clean_fault_r2SCAN": {"energy_mJ_per_m2": 19.3, "expansion_along_the_normal_ang": 0.02, "volume_for_each_site_ang3": 17.33}, "perfect_crystal_r2SCAN": {"space_group": "Fm-3m (225)", "unstrained_cell_to_which_the_indices_refer": {"a_ang": 4.106, "b_ang": 4.106, "c_ang": 4.106, "alpha": 90.0, "beta": 90.0, "gamma": 90.0}, "bulk_modulus_at_fixed_shape_and_sites_GPa": 103}, "structures_r2SCAN": {"about": "The atoms are those nearest the guest, in Å from it, with z along the fault's normal.", "cell_ang": [[8.711, -5.029, 0.0], [0.0, 10.058, 0.0], [0.0, 0.0, 26.105]], "at_a_height_of_0.0_ang": ["F 0.000 0.000 0.000", "Ag 0.000 -1.877 -1.378", "Ag 1.626 -0.939 1.378", "Ag 1.626 0.939 -1.378", "Ag -1.626 -0.939 1.378", "Ag -1.626 0.939 -1.378", "Ag 0.000 1.877 1.378", "Ag 2.882 1.664 1.183", "Ag 2.882 -1.664 -1.183", "Ag 0.000 -3.327 1.183", "Ag 0.000 3.327 -1.183", "Ag -2.882 1.664 1.183", "Ag -2.882 -1.664 -1.183", "Ag 1.453 -0.839 -3.618", "Ag 0.000 -1.677 3.618", "Ag 1.453 0.839 3.618", "Ag -1.453 -0.839 -3.618", "Ag 0.000 1.677 -3.618", "Ag -1.453 0.839 3.618", "Ag -2.934 3.381 -1.198", "Ag -1.461 4.231 1.198", "Ag 1.461 -4.231 -1.198", "Ag 2.934 -3.381 1.198", "Ag 2.952 1.704 -3.652", "Ag 2.952 -1.704 3.652", "Ag 0.000 -3.408 -3.652", "Ag 0.000 3.408 3.652", "Ag -2.952 1.704 -3.652", "Ag -2.952 -1.704 3.652"], "at_the_reference": ["F 0.000 0.000 0.000", "Ag -1.627 -0.940 -1.362", "Ag 1.626 0.939 1.364", "Ag 0.000 1.879 -1.362", "Ag 1.627 -0.940 -1.362", "Ag 0.000 -1.878 1.364", "Ag -1.626 0.939 1.364", "Ag 2.889 1.668 -1.192", "Ag 0.000 -3.336 -1.192", "Ag -2.889 1.668 -1.192", "Ag -2.890 -1.668 1.194", "Ag 2.890 -1.668 1.194", "Ag 0.000 3.337 1.194", "Ag 0.000 0.000 -3.589", "Ag 0.000 0.000 3.592", "Ag 1.466 -4.224 1.195", "Ag -2.926 3.381 1.195", "Ag -1.465 4.225 -1.194", "Ag 2.927 -3.382 -1.194", "Ag 1.481 2.524 -3.621", "Ag 2.927 0.021 -3.621", "Ag -1.445 -2.545 -3.621", "Ag 1.445 -2.545 -3.621", "Ag -2.927 0.021 -3.621", "Ag -1.481 2.524 -3.621", "Ag 1.446 2.545 3.622", "Ag 2.927 -0.021 3.622", "Ag -1.481 -2.524 3.622", "Ag 1.481 -2.524 3.622", "Ag -2.927 -0.021 3.622"]}, "run_times": ["r²SCAN relaxation of the perfect crystal, in VASP (1 atoms): 360 s on 16 vCPUs (AMD EPYC).", "r²SCAN relaxation of a fault, with single points of it and of the perfect crystal, in VASP (11 atoms): 1,872 s on 32 vCPUs (AMD EPYC).", "a search of a guest's sites and forms on the learned potential PET-MAD (132 atoms): 48 s on 16 vCPUs (AMD EPYC).", "r²SCAN runs of the wide cell without a guest, in VASP, 2 runs (132 atoms): 9,916 to 11,358 s each on 32 vCPUs (AMD EPYC, Intel Xeon).", "r²SCAN relaxation and single point of a guest at one site, in VASP, 6 runs (133 atoms): 13,272 to 25,081 s each on 32 vCPUs (AMD EPYC, Intel Xeon).", "PBEsol search for the perfect crystal's volume, in VASP (1 atoms): 79 s on 16 vCPUs (AMD EPYC).", "PBEsol single points on r²SCAN's structures, in VASP, 2 runs (133 atoms): 3,343 to 5,366 s each on 32 vCPUs (AMD EPYC, Intel Xeon).", "RPBE search for the perfect crystal's volume, in VASP (1 atoms): 108 s on 16 vCPUs (AMD EPYC).", "RPBE single points on r²SCAN's structures, in VASP, 2 runs (133 atoms): 7,276 to 7,487 s each on 32 vCPUs (AMD EPYC)."]}